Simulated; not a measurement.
{"series": "Guests on sites of Cd at the I2 stacking fault on (0 0 0 1) in wurtzite CdSe", "what_changes": "the guest", "about": "These values are gathered from the members' own records, and the series may have further members that aren't given here. A pair of members is compared in the methods that have both. The methods disagree on it if two put it in opposite orders, each by more than any stated margin, and it's otherwise too close to tell if one is within that margin. Signs are counted likewise. A percentage is null where the mean size is within the margin. Agreement between methods doesn't show that they're right.", "quantities": [{"quantity": "the segregation energy on the site nearest the fault's middle, in eV", "methods_and_checks": [{"for": ["Li on a site of Cd, at a charge of −1", "Na on a site of Cd, at a charge of −1", "Cu on a site of Cd, at a charge of −1", "Ag on a site of Cd, at a charge of −1"], "about": "Each energy is against a site far from the fault, and is negative where the fault binds the guest. The fault is polar: in r²SCAN an electron's potential energy steps by −0.051 eV across it, as the height rises towards the cation face. So a negative guest lies 0.051 eV higher anywhere below the fault, until free carriers screen the step. Its energies are shifted to count from the crystal on the other side, with the repeated cell's own field taken out. Every method takes r²SCAN's step, so they agree more than they otherwise would. r²SCAN relaxed a member in VASP 6.6.1, with plane waves and PAW, and any other functional is a single point on that structure, scaled to its own volume but for HSE06, which had one k-point and adds r²SCAN's change from that to its mesh. No segregation energy has been checked against a measurement. Any checks and tests that are quoted were made in another program, our DFT code, on like cells. On 33 cases in semiconductors, the two programs' segregation energies differed on average by 0.005 eV (2%) in r²SCAN and 0.004 (2%) in HSE06, and at most by 0.04 of 1.5 eV."}, {"for": ["Be on a site of Cd, neutral", "Mg on a site of Cd, neutral", "Ca on a site of Cd, neutral", "Zn on a site of Cd, neutral", "Hg on a site of Cd, neutral"], "about": "Each energy is against a site far from the fault, and is negative where the fault binds the guest. r²SCAN relaxed a member in VASP 6.6.1, with plane waves and PAW, and any other functional is a single point on that structure, scaled to its own volume but for HSE06, which had one k-point and adds r²SCAN's change from that to its mesh. No segregation energy has been checked against a measurement. Any checks and tests that are quoted were made in another program, our DFT code, on like cells. On 33 cases in semiconductors, the two programs' segregation energies differed on average by 0.005 eV (2%) in r²SCAN and 0.004 (2%) in HSE06, and at most by 0.04 of 1.5 eV."}, {"for": ["Al on a site of Cd, at a charge of +1", "Sc on a site of Cd, at a charge of +1", "Ga on a site of Cd, at a charge of +1", "In on a site of Cd, at a charge of +1"], "about": "Each energy is against a site far from the fault, and is negative where the fault binds the guest. The fault is polar: in r²SCAN an electron's potential energy steps by −0.051 eV across it, as the height rises towards the cation face. So a positive guest lies 0.051 eV higher anywhere above the fault, until free carriers screen the step. Its energies are shifted to count from the crystal on the other side, with the repeated cell's own field taken out. Every method takes r²SCAN's step, so they agree more than they otherwise would. r²SCAN relaxed a member in VASP 6.6.1, with plane waves and PAW, and any other functional is a single point on that structure, scaled to its own volume but for HSE06, which had one k-point and adds r²SCAN's change from that to its mesh. No segregation energy has been checked against a measurement. Any checks and tests that are quoted were made in another program, our DFT code, on like cells. On 33 cases in semiconductors, the two programs' segregation energies differed on average by 0.005 eV (2%) in r²SCAN and 0.004 (2%) in HSE06, and at most by 0.04 of 1.5 eV."}], "members": [{"member": "Li on a site of Cd, at a charge of −1", "r2SCAN": 0.021, "HSE06": 0.021, "PBEsol": 0.022}, {"member": "Be on a site of Cd, neutral", "r2SCAN": -0.009, "HSE06": -0.008, "PBEsol": -0.009}, {"member": "Na on a site of Cd, at a charge of −1", "r2SCAN": 0.034, "HSE06": 0.033, "PBEsol": 0.036}, {"member": "Mg on a site of Cd, neutral", "r2SCAN": 0.006, "HSE06": 0.007, "PBEsol": 0.009}, {"member": "Al on a site of Cd, at a charge of +1", "r2SCAN": 0.023, "HSE06": 0.024, "PBEsol": 0.023}, {"member": "Ca on a site of Cd, neutral", "r2SCAN": 0.035, "HSE06": 0.033, "PBEsol": 0.039}, {"member": "Sc on a site of Cd, at a charge of +1", "r2SCAN": 0.053, "HSE06": 0.054, "PBEsol": 0.06}, {"member": "Cu on a site of Cd, at a charge of −1", "r2SCAN": 0.003, "HSE06": 0.007, "PBEsol": 0.003}, {"member": "Zn on a site of Cd, neutral", "r2SCAN": -0.006, "HSE06": -0.003, "PBEsol": -0.005}, {"member": "Ga on a site of Cd, at a charge of +1", "r2SCAN": 0.019, "HSE06": 0.022, "PBEsol": 0.019}, {"member": "Ag on a site of Cd, at a charge of −1", "r2SCAN": 0.011, "HSE06": 0.013, "PBEsol": 0.01}, {"member": "In on a site of Cd, at a charge of +1", "r2SCAN": 0.026, "HSE06": 0.026, "PBEsol": 0.025}, {"member": "Hg on a site of Cd, neutral", "r2SCAN": -0.009, "HSE06": -0.009, "PBEsol": -0.009}], "agreement": {"margin": 0.01, "all methods": {"on_each_member's_sign": {"agree": 7, "disagree": 0, "too_close_to_tell": 6}, "on_each_pair's_order": {"agree": 56, "disagree": 0, "too_close_to_tell": 22}}, "HSE06 against r2SCAN": {"on_each_member's_sign": {"agree": 8, "disagree": 0, "too_close_to_tell": 5}, "on_each_pair's_order": {"agree": 57, "disagree": 0, "too_close_to_tell": 21}, "mean_difference": 0.001, "mean_absolute_difference_as_percent_of_the_mean_size": 7.5, "mean_absolute_difference_in_changes_between_members_as_percent_of_their_mean_size": 8.8}, "PBEsol against r2SCAN": {"on_each_member's_sign": {"agree": 7, "disagree": 0, "too_close_to_tell": 6}, "on_each_pair's_order": {"agree": 59, "disagree": 0, "too_close_to_tell": 19}, "mean_difference": 0.00123, "mean_absolute_difference_as_percent_of_the_mean_size": 7.8, "mean_absolute_difference_in_changes_between_members_as_percent_of_their_mean_size": 10.9}}}, {"quantity": "the segregation energy on the next site, 3.1 Å from the fault's middle, in eV", "methods_and_checks": [{"for": ["Li on a site of Cd, at a charge of −1", "Na on a site of Cd, at a charge of −1", "Cu on a site of Cd, at a charge of −1", "Ag on a site of Cd, at a charge of −1"], "about": "Each energy is against a site far from the fault, and is negative where the fault binds the guest. The fault is polar: in r²SCAN an electron's potential energy steps by −0.051 eV across it, as the height rises towards the cation face. So a negative guest lies 0.051 eV higher anywhere below the fault, until free carriers screen the step. Its energies are shifted to count from the crystal on the other side, with the repeated cell's own field taken out. Every method takes r²SCAN's step, so they agree more than they otherwise would. r²SCAN relaxed a member in VASP 6.6.1, with plane waves and PAW, and any other functional is a single point on that structure, scaled to its own volume but for HSE06, which had one k-point and adds r²SCAN's change from that to its mesh. No segregation energy has been checked against a measurement. Any checks and tests that are quoted were made in another program, our DFT code, on like cells. On 33 cases in semiconductors, the two programs' segregation energies differed on average by 0.005 eV (2%) in r²SCAN and 0.004 (2%) in HSE06, and at most by 0.04 of 1.5 eV."}, {"for": ["Be on a site of Cd, neutral", "Mg on a site of Cd, neutral", "Ca on a site of Cd, neutral", "Zn on a site of Cd, neutral", "Hg on a site of Cd, neutral"], "about": "Each energy is against a site far from the fault, and is negative where the fault binds the guest. r²SCAN relaxed a member in VASP 6.6.1, with plane waves and PAW, and any other functional is a single point on that structure, scaled to its own volume but for HSE06, which had one k-point and adds r²SCAN's change from that to its mesh. No segregation energy has been checked against a measurement. Any checks and tests that are quoted were made in another program, our DFT code, on like cells. On 33 cases in semiconductors, the two programs' segregation energies differed on average by 0.005 eV (2%) in r²SCAN and 0.004 (2%) in HSE06, and at most by 0.04 of 1.5 eV."}, {"for": ["Al on a site of Cd, at a charge of +1", "Sc on a site of Cd, at a charge of +1", "Ga on a site of Cd, at a charge of +1", "In on a site of Cd, at a charge of +1"], "about": "Each energy is against a site far from the fault, and is negative where the fault binds the guest. The fault is polar: in r²SCAN an electron's potential energy steps by −0.051 eV across it, as the height rises towards the cation face. So a positive guest lies 0.051 eV higher anywhere above the fault, until free carriers screen the step. Its energies are shifted to count from the crystal on the other side, with the repeated cell's own field taken out. Every method takes r²SCAN's step, so they agree more than they otherwise would. r²SCAN relaxed a member in VASP 6.6.1, with plane waves and PAW, and any other functional is a single point on that structure, scaled to its own volume but for HSE06, which had one k-point and adds r²SCAN's change from that to its mesh. No segregation energy has been checked against a measurement. Any checks and tests that are quoted were made in another program, our DFT code, on like cells. On 33 cases in semiconductors, the two programs' segregation energies differed on average by 0.005 eV (2%) in r²SCAN and 0.004 (2%) in HSE06, and at most by 0.04 of 1.5 eV."}], "members": [{"member": "Li on a site of Cd, at a charge of −1", "r2SCAN": 0.044, "HSE06": 0.045, "PBEsol": 0.044}, {"member": "Be on a site of Cd, neutral", "r2SCAN": -0.019, "HSE06": -0.014, "PBEsol": -0.019}, {"member": "Na on a site of Cd, at a charge of −1", "r2SCAN": 0.054, "HSE06": 0.059, "PBEsol": 0.054}, {"member": "Mg on a site of Cd, neutral", "r2SCAN": 0.002, "HSE06": 0.002, "PBEsol": 0.003}, {"member": "Al on a site of Cd, at a charge of +1", "r2SCAN": -0.004, "HSE06": -0.005, "PBEsol": -0.004}, {"member": "Ca on a site of Cd, neutral", "r2SCAN": 0.016, "HSE06": 0.013, "PBEsol": 0.019}, {"member": "Sc on a site of Cd, at a charge of +1", "r2SCAN": 0.021, "HSE06": 0.016, "PBEsol": 0.026}, {"member": "Cu on a site of Cd, at a charge of −1", "r2SCAN": 0.03, "HSE06": 0.04, "PBEsol": 0.028}, {"member": "Zn on a site of Cd, neutral", "r2SCAN": -0.007, "HSE06": -0.001, "PBEsol": -0.008}, {"member": "Ga on a site of Cd, at a charge of +1", "r2SCAN": -0.005, "HSE06": -0.005, "PBEsol": -0.004}, {"member": "Ag on a site of Cd, at a charge of −1", "r2SCAN": 0.041, "HSE06": 0.046, "PBEsol": 0.038}, {"member": "In on a site of Cd, at a charge of +1", "r2SCAN": 0.003, "HSE06": -0.001, "PBEsol": 0.005}, {"member": "Hg on a site of Cd, neutral", "r2SCAN": -0.003, "HSE06": -0.004, "PBEsol": -0.003}], "agreement": {"margin": 0.01, "all methods": {"on_each_member's_sign": {"agree": 7, "disagree": 0, "too_close_to_tell": 6}, "on_each_pair's_order": {"agree": 53, "disagree": 0, "too_close_to_tell": 25}}, "HSE06 against r2SCAN": {"on_each_member's_sign": {"agree": 7, "disagree": 0, "too_close_to_tell": 6}, "on_each_pair's_order": {"agree": 54, "disagree": 0, "too_close_to_tell": 24}, "mean_difference": 0.00138, "mean_absolute_difference_as_percent_of_the_mean_size": 18.5, "mean_absolute_difference_in_changes_between_members_as_percent_of_their_mean_size": 19.5}, "PBEsol against r2SCAN": {"on_each_member's_sign": {"agree": 7, "disagree": 0, "too_close_to_tell": 6}, "on_each_pair's_order": {"agree": 57, "disagree": 0, "too_close_to_tell": 21}, "mean_difference": 0.000462, "mean_absolute_difference_as_percent_of_the_mean_size": 7.2, "mean_absolute_difference_in_changes_between_members_as_percent_of_their_mean_size": 8.6}}}]}